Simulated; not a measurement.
{"material": "amorphous As₄₁Ge₁₄Se₄₅", "family": "chalcogenide glasses", "design": {"Ge": 14, "As": 41, "Sb": 0, "Si": 0, "Ga": 0, "chalcogens": {"Se": 100}}, "nominal_atomic_percent": {"As": 41, "Ge": 14, "Se": 45.0}, "method": "One small cell of this glass, which a learned potential quenched from the melt. r²SCAN-D3 in the DFT code relaxed the atoms without spin, in a cell whose volume the potential had set, and HSE06 was run on the result. A gap lies between a cell's highest filled and lowest empty levels at Γ. The gap without tail states leaves about four orbitals per hundred atoms out of each band. The formation energy is from the elements' crystals, with no correction. The quench is many orders of magnitude faster than any real melt's, and the glass has no hydrogen or pores, so a deposited film may be denser or lighter. This composition may crystallise or unmix when it is really melted. In tests r²SCAN-D3 lowered the potential's resting cells by 20 to 75 meV/atom, so the potential's structures are approximate.", "check_against_measurements": "None of these values has been checked against measurements.", "atoms_in_the_cell": {"As": 32, "Ge": 11, "Se": 36}, "shows_crystalline_order": false, "formation_energy_ev_per_atom": -0.041, "r2scan_gap_ev": 0.501, "r2scan_gap_without_tail_states_ev": 1.572, "hse06_gap_ev": 0.833, "hse06_gap_without_tail_states_ev": 2.05, "relaxation": {"converged": true, "steps": 11, "energy_change_ev": -1.212, "largest_force_left_ev_per_angstrom": 0.051}, "structure_from_the_learned_potential": {"cubic_cell_side_angstrom": 13.291, "positions_angstrom": {"As": [[10.327, 5.231, 4.528], [9.4, 4.818, 0.314], [0.128, 3.594, 4.74], [10.624, 10.565, 12.691], [4.761, 10.896, 8.357], [2.005, 8.383, 12.425], [3.639, 5.657, 6.647], [6.071, 12.664, 7.084], [12.426, 8.493, 4.123], [5.38, 7.676, 11.252], [11.235, 10.505, 5.007], [11.548, 11.913, 9.638], [11.629, 3.771, 2.999], [10.019, 5.413, 8.461], [8.262, 0.936, 9.495], [4.454, 1.638, 1.252], [5.326, 7.463, 7.558], [9.512, 10.958, 8.52], [9.311, 2.039, 7.532], [9.051, 10.046, 2.188], [12.262, 9.924, 10.92], [5.938, 1.341, 8.678], [7.567, 12.976, 0.322], [6.342, 0.478, 2.372], [7.079, 4.031, 0.966], [6.584, 10.02, 2.084], [10.796, 7.099, 2.887], [9.193, 0.046, 6.136], [4.533, 4.389, 3.658], [3.039, 2.342, 3.188], [0.431, 4.676, 11.571], [8.013, 5.172, 9.936]], "Ge": [[2.622, 0.563, 9.834], [9.121, 7.577, 7.731], [4.913, 7.375, 0.417], [2.528, 5.932, 12.041], [2.47, 0.198, 6.709], [12.068, 6.47, 9.378], [8.373, 2.928, 10.911], [1.248, 0.944, 0.358], [12.627, 11.15, 0.697], [12.403, 1.596, 5.789], [10.784, 9.315, 7.141]], "Se": [[12.254, 5.308, 5.964], [6.576, 10.817, 13.111], [3.304, 8.983, 1.065], [7.298, 7.165, 6.232], [12.523, 5.734, 1.905], [12.685, 0.043, 1.567], [4.468, 0.002, 5.41], [12.788, 8.465, 8.176], [1.473, 3.068, 1.483], [3.081, 6.181, 4.365], [8.587, 6.393, 11.916], [0.794, 11.098, 12.052], [2.396, 2.131, 8.049], [3.206, 12.936, 0.767], [0.604, 13.077, 5.325], [0.549, 4.879, 9.165], [10.234, 2.928, 12.374], [4.202, 5.742, 10.377], [6.431, 2.828, 12.283], [0.204, 9.495, 2.202], [10.478, 12.732, 11.615], [12.25, 6.629, 11.74], [0.841, 1.306, 11.299], [9.345, 12.404, 1.853], [4.862, 0.351, 10.618], [11.674, 1.79, 8.054], [8.653, 8.993, 9.686], [5.117, 3.913, 5.961], [3.76, 5.312, 0.684], [8.913, 10.122, 4.587], [6.742, 7.592, 1.887], [2.34, 11.756, 8.48], [3.615, 9.263, 10.85], [10.514, 1.035, 4.425], [4.402, 9.43, 6.492], [7.877, 2.353, 2.504]]}}, "structure_relaxed_by_dft": {"cubic_cell_side_angstrom": 13.291, "positions_angstrom": {"As": [[10.559, 5.467, 4.232], [9.514, 4.68, 0.246], [0.24, 3.688, 4.891], [10.59, 10.681, 12.501], [4.655, 10.873, 8.535], [1.95, 8.311, 12.689], [3.557, 5.868, 6.6], [5.917, 12.553, 7.203], [12.755, 8.552, 3.93], [5.227, 7.542, 11.132], [11.295, 10.288, 4.929], [11.683, 11.848, 9.454], [12.012, 3.849, 2.897], [9.869, 5.469, 8.346], [8.157, 0.871, 9.413], [4.485, 1.613, 1.339], [5.292, 7.49, 7.576], [9.609, 11.031, 8.336], [9.068, 1.895, 7.328], [9.142, 9.991, 1.993], [12.417, 9.949, 10.896], [5.815, 1.314, 8.668], [7.566, 12.959, 0.292], [6.339, 0.38, 2.363], [7.214, 4.029, 0.937], [6.668, 9.905, 2.019], [11.264, 7.176, 2.534], [9.11, 13.215, 5.962], [4.671, 4.402, 3.734], [3.158, 2.309, 3.331], [0.214, 4.752, 11.837], [7.986, 5.177, 9.948]], "Ge": [[2.655, 0.634, 9.996], [8.966, 7.672, 7.714], [4.976, 7.234, 0.371], [2.439, 5.866, 12.268], [2.328, 0.12, 6.787], [11.882, 6.385, 9.447], [8.311, 2.895, 10.833], [1.301, 0.943, 0.452], [12.529, 11.299, 0.619], [12.289, 1.788, 5.927], [10.77, 9.244, 7.089]], "Se": [[12.375, 5.576, 5.841], [6.553, 10.848, 13.081], [3.406, 8.766, 1.23], [7.183, 7.246, 6.152], [13.154, 5.765, 1.895], [12.559, 0.284, 1.397], [4.303, 13.066, 5.51], [12.701, 8.274, 8.124], [1.582, 3.023, 1.608], [3.267, 6.288, 4.225], [8.435, 6.268, 12.003], [0.805, 11.257, 12.094], [2.39, 2.079, 8.136], [3.207, 12.895, 0.805], [0.416, 13.13, 5.494], [0.365, 4.803, 9.41], [10.271, 2.922, 12.182], [4.03, 5.566, 10.489], [6.464, 2.801, 12.344], [0.425, 9.871, 2.182], [10.664, 12.834, 11.42], [12.042, 6.7, 11.827], [1.033, 1.593, 11.411], [9.37, 12.38, 1.839], [4.888, 0.336, 10.707], [11.449, 2.036, 8.124], [8.412, 9.149, 9.532], [4.9, 3.933, 6.132], [3.895, 5.148, 0.76], [9.072, 9.571, 4.362], [6.933, 7.514, 1.702], [2.278, 11.802, 8.677], [3.417, 9.094, 10.949], [10.507, 1.203, 4.473], [4.233, 9.47, 6.645], [7.652, 2.335, 2.703]]}}, "run_times": ["a learned potential's quench at 0.5 K/ps in LAMMPS, 4 melts to a run, 4 runs (400 atoms): 6,891 to 6,949 s each on 4 vCPUs (AMD EPYC).", "a learned potential's quench of 6 small cells in LAMMPS (78 atoms): 164 s on 4 vCPUs (AMD EPYC).", "r²SCAN-D3 relaxation, 6 runs (78 to 79 atoms): 145 to 352 s each on 16 vCPUs (AMD EPYC, Intel Xeon).", "r²SCAN-D3 single point, 6 runs (78 to 79 atoms): 10 to 34 s each on 16 vCPUs (AMD EPYC, Intel Xeon).", "HSE06 single point, 6 runs (78 to 79 atoms): 29 to 44 s each on 16 vCPUs (AMD EPYC)."]}